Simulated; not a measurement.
{"formula": "V9Cu", "space_group": "Cmmm", "property": "orbital make-up of the electronic states", "method": {"name": "r²SCAN, with Löwdin's projections of the states", "program": "our DFT code", "known_error": "In our tests on 61 crystals, our DFT code and VASP agreed within 0.05 eV on a centre and 1 point on a share nine times in ten, but another choice of orbitals often changes a share by 10 to 60% of itself, and typically moves a centre by 0.1 eV, or by 0.3 for an early metal's d and 0.7 for a metal's p."}, "notes": ["Our DFT code projects the states on free atoms' orbitals, made orthogonal by Löwdin's method, and our own script averages over energy, so counts and shares are approximate.", "A shell's centre is the mean energy of the middle 80% of its filled states, over all its element's atoms, and its marks are the means around their 10% and 90% points. Its count includes its share of the bonds, so a formally empty shell has one too.", "Energies are from the Fermi level, and states are counted down to −12 eV, or −17 for V 3d. A shell may have gaps between its marks, so its centre is a mean and needn't be a level. Weight in a distant band can pull a mark far out, and the centre too.", "Densities of states are of both spins, and are converged to about 5%, except beside narrow peaks and in dips. Those at the Fermi level are averaged over about 0.1 eV, so beside a steep edge they take in its tail.", "The rest of the states lies in shells that aren't named, such as most elements' outer s, or in no orbital, as between the atoms. Most metals' empty p shells aren't projected on, so their neighbours' counts and shares take in part of that weight."], "values": {"filled_shells": {"V 3d": {"electrons_per_atom": 4.0, "centre_eV": -1.38, "lower_mark_eV": -3.0, "upper_mark_eV": -0.3}, "Cu 3d": {"electrons_per_atom": 9.7, "centre_eV": -3.42, "lower_mark_eV": -4.4, "upper_mark_eV": -2.1}}, "states_at_the_fermi_level_per_eV_per_atom": 1.29, "mean_states_per_eV_per_atom_in_ranges_from_the_fermi_level": {"−1.5 to 0 eV": 1.63, "−0.3 to 0 eV": 1.63, "0 to 0.3 eV": 1.09, "0 to 1.5 eV": 0.72}, "shares_at_the_fermi_level_percent": {"V 3d": 85, "Cu 3d": 1, "the rest": 14}, "states_at_the_fermi_level_per_eV_per_atom_of_its_element": {"V 3d": 1.22, "Cu 3d": 0.14}}, "structure": {"cell": {"a": 3.037, "b": 3.97, "c": 21.676}, "sites": [["V", "2a", 0, 0, 0], ["V", "4k", 0, 0, 0.2034], ["V", "4k", 0, 0, 0.4025], ["V", "4l", 0, 0.5, 0.1012], ["V", "4l", 0, 0.5, 0.3044], ["Cu", "2c", 0.5, 0, 0.5]], "relaxed_in": "r²SCAN", "starting_structure": "a guess, made by putting other elements into another crystal's structure, and relaxing or resizing it with learned potentials"}, "ground_state": {"method": "r²SCAN", "program": "our DFT code", "energy_above_hull_meV_per_atom": 8, "magnetic_order": "none"}, "notes_on_the_results": {"notes": ["Within 1.5 eV of the Fermi level the density of states, per eV and atom and averaged over about 0.1 eV, is highest (1.78) at −1.05 eV. It stays above half of that from −1.53 to +0.38 eV, which reaches beyond those 1.5 eV. Within 1.5 eV of the Fermi level it is lowest (0.51) at +1.00 eV."]}, "run_times": {"this_property": ["Our DFT code, r²SCAN single point with density of states (10 atoms, 675 k-points, 2,187-point k-mesh for the density of states): 25 s on 16 vCPUs (AMD EPYC)."]}}